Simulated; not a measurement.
{"formula": "Fr3PtO4", "space_group": "I4/mmm", "property": "effective masses", "method": {"name": "r²SCAN without spin–orbit coupling or phonons, as the bare bands' conductivity masses, averaged over each edge's carriers at 300 K", "program": "The DFT code and BoltzTraP2 26.3.1"}, "notes": ["A carrier's mass is the harmonic mean over directions.", "The distance to the next band is the least at one k-point, among the states within 0.1 eV of the edge.", "Spin–orbit coupling on its heavy atoms can change the masses markedly.", "The moments are held in their order, which a real crystal may have lost at 300 K. Another order, even of nearly the same energy, can halve or double a heavy mass.", "The remaining notes are on the crystal's structure and ground state.", "Nearly all the compounds of Fr from which the hull is built are copies of like elements' compounds, so a missing competing phase is likelier than usual.", "The magnetic orders were compared without spin–orbit coupling, which is strong on Pt, and can change which is lowest.", "r²SCAN can choose the wrong magnetic order, or give one to a crystal that really has none."], "caution": "Some of these results are doubtful; see the notes after them.", "structure": {"cell": {"a": 6.982, "c": 8.053}, "sites": [["Fr", "2a", 0, 0, 0], ["Fr", "4d", 0, 0.5, 0.25], ["Pt", "2b", 0, 0, 0.5], ["O", "8h", 0.3087, 0.3087, 0]], "relaxed_in": "r²SCAN", "starting_structure": "a guess, made by putting other elements into another crystal's structure, with its cell estimated from like compounds, by learned potentials and a fit to DFT's volumes"}, "values": {"electron_mass_mₑ": 4.3, "electron_masses_by_direction_mₑ": {"in the ab plane": 3.1, "along c": 21}, "electron_density_of_states_mass_mₑ": 5.8, "effective_density_of_conduction_states_at_300_K_per_cm3": 3.5e+20, "distance_to_the_next_conduction_band_of_its_spin_eV": 0.0, "hole_mass_mₑ": 6.4, "hole_masses_by_direction_mₑ": {"in the ab plane": 7.7, "along c": 4.9}, "hole_density_of_states_mass_mₑ": 4.9, "effective_density_of_valence_states_at_300_K_per_cm3": 2.7e+20, "distance_to_the_next_valence_band_of_its_spin_eV": 0.15}, "ground_state": {"method": "r²SCAN", "program": "dft", "energy_above_hull_meV_per_atom": 0, "magnetic_order": "antiferromagnetic"}, "notes_on_the_results": {"notes": ["Two bands of one spin meet at the conduction bottom, to within 5 meV.", "The gap of these bands, 0.85 eV, is well under HSE06's, 2.00, so their edges may be other states than the real ones, or have other shapes.", "The magnetic cell is twice as large as the crystal's primitive cell. That folds the bands, so the next band can be the same one, brought from another wavevector.", "The remaining notes are on the crystal's structure and ground state.", "Without a U, the gap in r²SCAN of a compound with moments on an open d shell can be several times too narrow."], "on_the_method": {"known_error": "We have no test on magnets or on bands as narrow as its electrons' and holes', whose masses depend strongly on the functional, and whose real carriers often hop as small polarons."}}, "run_times": {"this_property": ["r²SCAN single point with band energies, 5 runs (16 atoms, 96 k-points, spin-polarised): from 27 s (bands at 24 k-points) to 2.2 min (bands at 320 k-points) on 16 vCPUs, summing to 6.1 min.", "BoltzTraP2, band interpolation and Boltzmann transport (16 atoms, 10 bands, 153 irreducible k-points): 6 s on 4 vCPUs (AMD EPYC).", "Together these used 99 vCPU-minutes."]}}